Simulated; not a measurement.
{"reaction": "AlCl3 + CH3 → AlCl2 + CH3Cl", "what": "Abstraction in the gas: CH3 takes Cl from Al.", "about": "One reaction of two uncharged molecules in the gas. The first is a precursor for atomic layer or chemical vapour deposition, a fragment of one or the product of its earlier exchanges, and the other a co-reactant, etchant, by-product or radical that it may meet. Such reactions run where doses overlap, and are only analogues of those on a surface. The reaction was listed by rule, so the same pair may react faster in another way, and its molecules may never have been made. Each is taken as a monomer, though some, such as BH3 and many of Al's, dimerise. Formulas show which atoms are joined, and no multiple bonds.", "method": {"program": "PySCF 2.15.1, in Gaussian basis sets with density fitting. Elements beyond Kr have scalar-relativistic core potentials, and lighter ones no relativity.", "search": "The learned potential OrbMol-v2 searched each molecule's shapes, conformers and spins. It sought the path from random guesses with the bonds half made, and by drawing the free molecules together, and followed each saddle down on both sides. Isomers of one complex are taken to interconvert freely.", "structures": "The lowest few forms of each molecule and the lowest path's saddles were relaxed in ωB97X-D3(BJ), in def2-TZVP with def2-SVP on C and H. So were that path's intermediates, and the reactants' complex and the deepest one where the potential binds them by over 34 kJ/mol, in one whole spin. That functional also gave the harmonic vibrations (by finite differences), the dipoles, the Mayer bond orders and the Hirshfeld charges, whose free atoms are spherical, spin-restricted Hartree–Fock ones.", "energies": "Single points on those structures in def2-TZVPD, with no counterpoise correction. ωB97M-V is the main method, and each molecule has the spin that is lowest in it. Open shells are unrestricted, and so is a singlet saddle, pair's complex or molecule with a partly filled d shell, where ωB97X-D3(BJ) finds that lower. Those states were tested for stability only in that functional, from which the others start. The d⁰ molecules of Cr, Ru and Os were tested too, unless a doubt says otherwise, but are taken as open shells only where all four functionals prefer that by 8 kJ/mol or more, since exact exchange favours it. Other singlet molecules are restricted and untested. r²SCAN has no exact exchange, and usually puts barriers too low. Spin–orbit coupling is left out, but for the levels of free O, OH and halogen atoms, which are from separate first-order PBE0 runs in our DFT code.", "CCSD(T)": "On restricted Hartree–Fock orbitals with a frozen core, in def2-TZVPP, plus MP2's change on going to def2-QZVPP. It isn't extrapolated to a complete basis. Transition metals' outer s and p shells, and the d shells of Ga to Br and In to I, are correlated in these valence bases with no counterpoise correction, which overbinds their saddles and complexes (by up to 26 kJ/mol, or 39%, in a few tests in MP2).", "thermal_terms": "Ideal gases at 1 bar, of rigid rotors with unscaled harmonic vibrations, each in one conformer. The entropy of modes under about 100 cm⁻¹ is damped by Grimme's formula. All the methods share these terms.", "rates": "Transition-state theory from the free reactants over each saddle, with Eckart's tunnelling. That is in series with their meeting, as hard spheres 5 Å across, and with the products' parting, by detailed balance with such a meeting (or for a single product, with its falling apart at kT/h). They're forward rates, in the limit of high pressure, with any complex in a steady state. An error of 10 kJ/mol changes one eightfold at 300 °C. The shared entropies' error can be tenfold too, and isn't in the spread."}, "known_errors": ["Against measurements on small molecules, ωB97M-V missed three of our five marks. Its reaction enthalpies are off by 7 kJ/mol on average (8%) in 27 cases with no transition metal, which passed, and by 20 (24%) in 14 with one, which missed. Its 16 rates of abstraction are off threefold on average, which passed. Its 12 other rates are off twentyfold, and their changes between like cases by 106%, which missed. The worst are its only two of transition metals: Ti(NMe2)4 with NH3 is ten million times too slow, for no known reason, and Fe(CO)4 with H2, which changes spin, 20,000 times too fast. Its 20 activation energies are off by 7 kJ/mol (42%), which missed. In that order CCSD(T), which lacks that Ti case, is off by 6%, 16%, elevenfold, eightfold and 21%. Four more cases have no calculated rate. Nearly all the rates are of silanes and germanes, and none is of Mo, W, Ru, Rh or Ir, nor of an exchange between centres, a silylation, an addition to an oxo or a transfer of O.", "In 47 random cases with a rate, most of them small, a separate search from other random starts gave one over ten times higher in 1 (2%), by 300,000 times, and over ten times lower in 2.", "DFT refines only the potential's lowest saddle for a stage, unless that fails. "], "molecules": {"AlCl3": {"spin": "singlet", "reacting_bonds": ["Al–Cl 2.07 Å, order 1.27"], "charges_e": ["Al +0.54"], "dipole_D": 0.0, "symmetry_number": 6}, "CH3": {"spin": "doublet", "dipole_D": 0.0, "symmetry_number": 6}, "AlCl2": {"spin": "doublet", "charges_e": ["Al +0.41"], "dipole_D": 1.52, "symmetry_number": 2}, "CH3Cl": {"spin": "singlet", "reacting_bonds": ["C–Cl 1.77 Å, order 0.97"], "charges_e": ["C -0.08"], "dipole_D": 1.95, "symmetry_number": 3}}, "reaction_enthalpy_at_298_K_kJ_mol": {"ωB97M-V": 134.4, "PW6B95-D3(BJ)": 121.6, "PBE0-D3(BJ)": 119.8, "r²SCAN-D4": 139.0, "CCSD(T)": 138.4, "range": "19.2 kJ/mol, 15% of their mean size", "signs": "agree"}, "of_which_zero_point_kJ_mol": 16.2, "reaction_entropy_at_298_K_J_mol_K": 15.2, "ωB97M-V_reaction_free_energy_at_1_bar_kJ_mol": {"100 °C": 128.8, "200 °C": 127.8, "300 °C": 127.0, "400 °C": 126.5}, "paths": [{"whole_spin": "doublet", "tries": 240, "path": "The lowest found. A lower one may exist.", "stages": [{"saddle_between": "the reactants' complex and the products' complex, by descents in DFT", "imaginary_mode_cm-1": "564i", "enthalpy_over_the_free_reactants_at_298_K_kJ_mol": {"ωB97M-V": 132.8, "PW6B95-D3(BJ)": 106.9, "PBE0-D3(BJ)": 101.0, "r²SCAN-D4": 101.1, "CCSD(T)": 136.2, "range": "35.2 kJ/mol, 30% of their mean size", "signs": "agree"}, "of_which_zero_point_kJ_mol": 13.1, "entropy_at_298_K_J_mol_K": -118.9, "parting": ["Al–Cl 2.22 Å, order 0.93"], "forming": ["C–Cl 2.03 Å, order 0.56"], "other_bonds_between_the_two": ["Al–C 3.93 Å, order 0.18"], "charge_on_the_first_reactants_atoms_e": -0.11, "spin_on_them": 0.63, "structure_Å": "Al 0.00 0.00 0.00; Cl 1.66 -0.60 -1.13; Cl 0.07 -0.33 2.07; Cl -0.81 1.98 -0.57; C -0.17 3.90 -0.43; H 0.79 3.91 -0.96; H -0.96 4.47 -0.94; H -0.10 4.09 0.64"}], "lowest_complexes_found": [{"what": "the reactants' complex", "enthalpy_over_the_free_reactants_at_298_K_kJ_mol": {"ωB97M-V": -40.9, "PW6B95-D3(BJ)": -48.1, "PBE0-D3(BJ)": -48.0, "r²SCAN-D4": -47.2, "range": "7.2 kJ/mol, 16% of their mean size", "signs": "agree"}, "entropy_at_298_K_J_mol_K": -124.7, "parting": ["Al–Cl 2.09 Å, order 1.20"], "forming": ["C–Cl 3.34 Å, order 0.00"], "other_bonds_between_the_two": ["Al–C 2.35 Å, order 0.47"], "charge_on_the_first_reactants_atoms_e": -0.2, "spin_on_them": 0.23}]}], "rates": {"°C": [100, 200, 300, 400], "log10_rate_constant_cm3_per_molecule_and_s": {"ωB97M-V": [-31.3, -27.4, -24.8, -22.9], "PW6B95-D3(BJ)": [-27.7, -24.5, -22.4, -20.9], "PBE0-D3(BJ)": [-26.9, -23.9, -21.9, -20.5], "r²SCAN-D4": [-28.1, -24.2, -22.0, -20.5], "CCSD(T)": [-31.8, -27.7, -25.1, -23.2], "range": [4.9, 3.8, 3.2, 2.7]}, "ωB97M-V_log10_chance_per_collision": [-22.1, -18.2, -15.6, -13.8], "ωB97M-V_limited_at_300_°C_by": "a saddle", "ωB97M-V_tunnelling_factor_at_the_highest_saddle": [1.0, 1.0, 1.0, 1.0]}, "run_times": ["search over shapes, conformers and spins, with the learned potential OrbMol-v2, 4 runs (3 to 5 atoms): 9 to 14 s each on 4 vCPUs (AMD EPYC).", "ωB97X-D3(BJ) relaxations and vibrations, and single points in four functionals, in PySCF, 4 runs (3 to 5 atoms): 17 to 70 s each on 4 vCPUs (AMD EPYC).", "search for a reaction's path, with the learned potential OrbMol-v2, 2 runs (8 atoms): 160 to 267 s each on 16 vCPUs (AMD EPYC).", "ωB97X-D3(BJ) saddle search and vibrations, and single points in four functionals, in PySCF (8 atoms): 958 s on 8 vCPUs (AMD EPYC).", "ωB97X-D3(BJ) relaxation of a complex, its vibrations, and single points in four functionals, in PySCF (8 atoms): 204 s on 8 vCPUs (AMD EPYC).", "CCSD(T) in a triple-zeta basis, and MP2 in that and a quadruple-zeta one, in PySCF (8 atoms): 1,146 s on 16 vCPUs (Intel Xeon).", "CCSD(T) in a triple-zeta basis, and MP2 in that and a quadruple-zeta one, in PySCF, 4 runs (3 to 5 atoms): 11 to 82 s each on 4 vCPUs (AMD EPYC)."]}